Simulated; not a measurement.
{"property": "segregation of a dopant, solute or vacancy to a planar fault", "host": "ZnSe", "host_structure": "zinc-blende", "fault": "intrinsic stacking fault on (1 1 1)", "guest": "interstitial Li, at a charge of +1", "series": ["Interstitials at the intrinsic stacking fault on (1 1 1) in zinc-blende ZnSe"], "definition": "A segregation energy is that of the cell with the guest at a site, less that with it at the reference, 11.1 Å from the fault's middle. A negative one means that the fault binds the guest. The cell has a uniform background of opposite charge, and no free carriers. The record is for this charge alone, which needn't be the stable one. The fault is polar: in r²SCAN an electron's potential energy steps by +0.013 eV across it, as the height rises towards the cation face. So a positive guest lies 0.013 eV higher anywhere below the fault, until free carriers screen the step. Its energies are shifted to count from the crystal on the other side, with the repeated cell's own field taken out. Every method takes r²SCAN's step, so they agree more than they otherwise would.", "method": "r²SCAN in our DFT code, with plane waves and PAW, in a fixed periodic cell of 192 sites, in which the faults lie 26 Å apart and the guest 13.9 Å from its images. The learned potential PET-MAD, which knows no charge, relaxed 28 starts, in the empty spheres and bonds near the fault and far from it. r²SCAN relaxed every atom from 18 starts, among them the potential's lowest forms, shaken and without symmetry. The plane waves faded out smoothly about a cutoff of 450 eV, with Gaussian smearing of 0.01 eV, and energies are taken to zero width. The k-mesh was 2×2×1, shifted off Γ. Our DFT code's search for lower electronic states ran on each final structure, and included magnetic ones. HSE06 and PBEsol repeated the main sites as single points on r²SCAN's structures, at 300 and 300 eV. The structures were scaled by 0.994 for PBEsol, which brings the pure host to that functional's own volume. As one of a random few per cent, r²SCAN's single points were repeated in VASP 6.6.1, at 520 eV and from our DFT code's moments. There is no spin–orbit coupling, and no vibration or temperature. Neighbours are listed out to 2.99 Å, or to 1.22 times the nearest one's distance if that is more.", "known_errors": "No segregation energy has been checked against a measurement. Wider or longer cells moved ten guests' energies by 0.003 eV (3%) on average, and at most by 0.019. A search with about three times the starts, and harder shakes, changed one of 32 cases drawn at random by over 0.01 eV: an interstitial H, by 0.08. None of those guests had a lone pair.", "segregation_energy_on_the_lowest_site_found_in_the_fault's_own_layers_eV": {"r2SCAN": 0.01, "HSE06": 0.022, "PBEsol": -0.04, "r2SCAN in VASP": 0.018}, "agreement": "The methods disagree on the sign. They span 0.062, or 276% of their mean size.", "lowest_site_near_the_fault": {"height_ang": -4.51, "segregation_energy_eV": {"r2SCAN": 0.005, "HSE06": 0.007, "PBEsol": 0.005, "r2SCAN in VASP": 0.007}}, "sites": [{"height_ang": 1.62, "segregation_energy_eV": {"r2SCAN": 0.01, "HSE06": 0.022, "PBEsol": -0.04, "r2SCAN in VASP": 0.018}, "r2SCAN": {"neighbours_ang": "3 Se at 2.621, 3 Zn at 2.758, 3 Se at 3.044, 3 Zn at 3.167", "bader_charge_e": 0.89, "gap_on_a_mesh_that_misses_the_band_edges_eV": 2.55}}, {"height_ang": -1.65, "segregation_energy_eV": {"r2SCAN": 0.017}, "r2SCAN": {"neighbours_ang": "3 Se at 2.615, 3 Zn at 2.761, 3 Se at 3.053, 3 Zn at 3.164", "bader_charge_e": 0.89, "gap_on_a_mesh_that_misses_the_band_edges_eV": 2.53}}, {"height_ang": -4.51, "segregation_energy_eV": {"r2SCAN": 0.005, "HSE06": 0.007, "PBEsol": 0.005, "r2SCAN in VASP": 0.007}, "r2SCAN": {"neighbours_ang": "4 Se at 2.471, 3 Zn at 2.922, 3 Zn at 2.928", "bader_charge_e": 0.87, "gap_on_a_mesh_that_misses_the_band_edges_eV": 2.51}}, {"height_ang": 4.51, "segregation_energy_eV": {"r2SCAN": 0.161}, "r2SCAN": {"neighbours_ang": "4 Zn at 2.635, 6 Se at 2.800", "bader_charge_e": 0.89, "gap_on_a_mesh_that_misses_the_band_edges_eV": 2.53}}, {"height_ang": -5.32, "segregation_energy_eV": {"r2SCAN": 0.176}, "r2SCAN": {"neighbours_ang": "4 Zn at 2.635, 3 Se at 2.797, 3 Se at 2.803", "bader_charge_e": 0.89, "gap_on_a_mesh_that_misses_the_band_edges_eV": 2.49}}, {"height_ang": -11.06, "role": "the reference", "stands_at_eV": 0.013, "r2SCAN": {"neighbours_ang": "4 Se at 2.472, 3 Zn at 2.922, 3 Zn at 2.926", "bader_charge_e": 0.87, "gap_on_a_mesh_that_misses_the_band_edges_eV": 2.47}}, {"height_ang": 11.06, "segregation_energy_eV": {"r2SCAN": 0.169}, "r2SCAN": {"neighbours_ang": "4 Zn at 2.634, 6 Se at 2.800", "bader_charge_e": 0.89, "gap_on_a_mesh_that_misses_the_band_edges_eV": 2.47}}, {"height_ang": 11.87, "segregation_energy_eV": {"r2SCAN": 0.0}, "r2SCAN": {"neighbours_ang": "4 Se at 2.472, 3 Zn at 2.921, 3 Zn at 2.926", "bader_charge_e": 0.87, "gap_on_a_mesh_that_misses_the_band_edges_eV": 2.48}}, {"height_ang": -11.87, "segregation_energy_eV": {"r2SCAN": 0.182}, "r2SCAN": {"neighbours_ang": "4 Zn at 2.634, 6 Se at 2.801", "bader_charge_e": 0.89, "gap_on_a_mesh_that_misses_the_band_edges_eV": 2.46}}], "clean_fault_r2SCAN": {"energy_mJ_per_m2": 18.9, "expansion_along_the_normal_ang": 0.024, "volume_for_each_site_ang3": 22.77}, "perfect_crystal_r2SCAN": {"space_group": "F-43m (216)", "unstrained_cell_to_which_the_indices_refer": {"a_ang": 5.667, "b_ang": 5.667, "c_ang": 5.667, "alpha": 90.0, "beta": 90.0, "gamma": 90.0}, "bulk_modulus_at_fixed_shape_and_sites_GPa": 65, "unstrained_gap_eV": 1.88}, "structures_r2SCAN": {"about": "The atoms are those nearest the guest, in Å from it, with z along the fault's normal.", "cell_ang": [[12.021, -6.94, 0.0], [0.0, 13.88, 0.0], [0.0, 0.0, 26.197]], "at_a_height_of_1.62_ang": ["Li 0.000 0.000 0.000", "Se -2.001 -1.155 1.237", "Se 0.000 2.311 1.237", "Se 2.001 -1.155 1.237", "Zn -2.121 -1.224 -1.269", "Zn 0.000 2.449 -1.269", "Zn 2.121 -1.224 -1.269", "Se -1.981 1.144 -2.009", "Se 0.000 -2.287 -2.009", "Se 1.981 1.144 -2.009", "Zn -2.045 1.181 2.110", "Zn 0.000 -2.361 2.111", "Zn 2.045 1.181 2.111"], "at_the_reference": ["Li 0.000 0.000 0.000", "Se 0.000 0.000 -2.471", "Se -2.018 -1.165 0.826", "Se 0.000 2.329 0.826", "Se 2.018 -1.165 0.826", "Zn 0.000 2.385 -1.687", "Zn -2.065 -1.193 -1.688", "Zn 2.065 -1.193 -1.687", "Zn 2.065 1.192 1.696", "Zn 0.000 -2.385 1.695", "Zn -2.065 1.192 1.695"]}, "run_times": ["r²SCAN relaxation of the perfect crystal, in our DFT code (2 atoms): 9 s on 8 vCPUs (AMD EPYC).", "r²SCAN relaxation of a fault, with single points of it and of the perfect crystal, in our DFT code, 2 runs (16 to 28 atoms): 96 to 167 s each on 16 vCPUs (AMD EPYC).", "a search of a guest's sites and forms on the learned potential PET-MAD (192 atoms): 186 s on 16 vCPUs (AMD EPYC).", "r²SCAN runs of the wide cell without a guest, in our DFT code, 2 runs (192 atoms): 52 to 373 s each on 16 vCPUs (AMD EPYC, Intel Xeon).", "r²SCAN relaxation and single point of a guest at one site, in our DFT code, 18 runs (193 atoms): 681 to 2,341 s each on 16 vCPUs (AMD EPYC, Intel Xeon).", "HSE06 single points on r²SCAN's structures, in our DFT code (193 atoms): 6,669 s on 32 vCPUs (Intel Xeon).", "PBEsol search for the perfect crystal's volume, in our DFT code (2 atoms): 4 s on 8 vCPUs (AMD EPYC).", "PBEsol single points on r²SCAN's structures, in our DFT code, 3 runs (193 atoms): 253 to 391 s each on 16 vCPUs (AMD EPYC, Intel Xeon)."]}